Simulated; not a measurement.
{"film": "amorphous InGaZnO₄", "guest": "W", "method": "Plane-wave PAW r²SCAN, at Γ and 330 eV, with one added atom in a few amorphous cells. The cells were quenched by a learned potential, or built by bond switching with an assumed chemistry and annealed by one, and then relaxed by DFT.", "no_result": "At every charge that was tried, r²SCAN left an electron, a hole or a spin away from the guest in most of the cells. Its gap is too narrow, so that needn't be so in the real film.", "run_times": ["a relaxation of the film alone, in r²SCAN at the searches' cutoff, in the DFT code, 3 runs (105 atoms): 20 to 21 s each on 4 vCPUs (AMD EPYC).", "the guest's starting places, by geometry alone, 3 runs: 6 to 21 s each on 4 vCPUs (Intel Xeon).", "relaxations with a learned potential, and not DFT, 36 runs (106 atoms): 3 to 28 s each on one shared H100.", "relaxations at each charge, in r²SCAN at the searches' cutoff, in the DFT code, 3 runs (106 atoms): 86 to 130 s each on one H100.", "the free atom in r²SCAN, in the DFT code (1 atoms): 44 s on 8 vCPUs (AMD EPYC).", "the free atom in r²SCAN+rVV10, in the DFT code (1 atoms): 45 s on 8 vCPUs (AMD EPYC).", "the free atom in PBEsol, in the DFT code (1 atoms): 18 s on 8 vCPUs (AMD EPYC).", "the free atom in HSE06, in the DFT code (1 atoms): 46 s on 8 vCPUs (AMD EPYC).", "the free atom in DD-PBE0, in the DFT code (1 atoms): 138 s on 8 vCPUs (Intel Xeon).", "the guest's own crystal, relaxed in r²SCAN, in the DFT code (1 atoms): 10 s on 8 vCPUs (AMD EPYC).", "the guest's own crystal, relaxed in r²SCAN+rVV10, in the DFT code (1 atoms): 9 s on 8 vCPUs (AMD EPYC).", "the guest's own crystal, relaxed in PBEsol, in the DFT code (1 atoms): 8 s on 8 vCPUs (AMD EPYC)."]}